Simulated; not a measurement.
{"subject": "Diffusion of N along the (11-23)[1-100] symmetric tilt boundary of Ru (hcp)", "series": ["Solutes and the host's own atoms diffusing along the (11-23)[1-100] symmetric tilt boundary of Ru (hcp), in which the moving element changes", "Diffusion of N along grain boundaries of Ru (hcp), in which the boundary changes", "Diffusion of N along the (11-23)[1-100] symmetric tilt boundary of metals, in which the host changes"], "method": "Plane-wave PAW r²SCAN, at a cutoff of 510 eV, with no spin–orbit coupling, zero-point energy, tunnelling or entropy. The periodic cell has 156 sites and one defect, 9.2 Å from its images. Its size is fixed, as are the atoms at its second boundary, 13.0 Å away. The perfect crystal's cell has 96 sites, and meshes that are about as dense. A learned potential proposed the defect's forms and the hops between them, some of several atoms at once, within about 4.5 Å of the boundary. An optimiser of ours then relaxed on r²SCAN's forces the forms that might be lowest, and the forms and saddles of the lowest routes, aiming at 0.03 eV/Å, on 4 k-points and with a Gaussian smearing of 0.25 eV. Those runs had no spin. Hops in which atoms pass from site to site in a ring round the cell were left out. Each relaxed hop was traced from end to end, in steps that move no atom by more than about 1 Å, so a short one may have no points but its ends and its top. No frequencies were calculated. Each energy is a single point on 25 k-points, with a search for lower electronic states, extrapolated from a smearing of 0.15 eV. There the program solves a few k-points and interpolates to the rest, and the search's trials take a coarser mesh. The other methods are such single points on r²SCAN's deciding structures, on 25 k-points, scaled to their own volume of Ru: PBEsol (480 eV, lengths × 0.9954) and RPBE (480 eV, lengths × 1.0116). Lengths, charges and moments are r²SCAN's. A route is a chain of hops that carries N on without end, at least partly along the named direction, and its migration barrier is its highest point over that defect's lowest form. Each activation energy counts from the lowest state in its own cell, so where the boundary binds the mover it can have a higher one than the crystal and still carry more. An activation energy adds the cost of forming that defect from the lowest state of N in the same cell, with the host's atoms taken from or given to the perfect crystal. N was made to travel only as an interstitial.", "known_errors": "In random cases without a gap, a second search, twice as hard and on another potential, changed the easiest direction's value by 0.03 eV on average (2% of the mean value), and by over 0.1 eV in 4 of 32, and the other direction's by 0.02 eV on average (1% of the mean value), and by over 0.1 eV in 3 of 32. In tests, mostly of metals' grain boundaries, a new search in a cell of about twice the area changed the easiest direction's value by 0.15 eV on average (8% of the mean value), and by over 0.1 eV in 7 of 12, and the other direction's by 0.13 eV on average (6% of the mean value), and by over 0.1 eV in 3 of 11. One ordered boundary or interface at 0 K isn't a real one, which is more disordered and has many routes.", "lab_check": "This sort missed its lab check, of activation energies in metals. Differences between guests in one metal were off by 0.41 eV, or 148% of their measured size. Differences between metals' self-diffusion were off by 0.50 eV, or 54% of their measured size. Most guests' measurements are of the triple product, which includes segregation, and were compared with the route's top over the guest in the perfect crystal. The median of three of our higher-energy boundaries stood for a polycrystal. Each was taken in its easiest direction, though a real polycrystal needs the harder ones too.", "clean_boundary": {"method": "r²SCAN", "crystal": "hcp", "disorientation_deg": 87.18, "energy_J_m2": 1.886, "excess_volume_A": 0.29, "work_of_separation_J_m2": 5.13, "roomiest_hole_radius_A": 2.09, "roomiest_hole_radius_in_the_bulk_A": 1.89, "repeat_in_coincidence_cells": 1, "found_by": "A search of 1,621 trials on interatomic potentials, ranked by the learned PET-MAD, varied the grains' slide, the boundary's number of atoms and its repeat, at the crystal's composition. r²SCAN relaxed the lowest candidates, and this is the lowest of those that ended soundly, or the simplest that ties with it."}, "in_the_perfect_crystal": [{"defect": "N on a site", "searched": {"PET-MAD": {"starts": 7, "forms": 3}, "r²SCAN": {"forms": 1}}, "forms": [{"form": "A", "N": {"neighbours_A": {"Ru": [1.98, 1.98, 1.98, 1.98, 2.05]}, "next_atom_beyond_those_A": 3.24, "Voronoi_volume_A3": 11.2, "from_the_nearest_Ru_site_A": 1.76, "Bader_charge_e": -1.04}, "over_the_lowest_form_eV": {"r²SCAN": 0.0}}], "lowest_form_over_the_lowest_state_of_N_here_eV": {"r²SCAN": 1.59, "PBEsol": 1.79, "RPBE": 1.47}}, {"defect": "N as an interstitial", "searched": {"PET-MAD": {"starts": 23, "forms": 2, "paths": 15}, "r²SCAN": {"forms": 2, "paths": 2, "further_tops_looked_at": 1}}, "forms": [{"form": "A", "N": {"neighbours_A": {"Ru": [2.01, 2.01, 2.01, 2.01, 2.01, 2.01]}, "next_atom_beyond_those_A": 3.35, "Voronoi_volume_A3": 8.1, "Bader_charge_e": -1.13}, "over_the_lowest_form_eV": {"r²SCAN": 0.0}}], "lowest_form_over_the_lowest_state_of_N_here_eV": {"r²SCAN": 0.0, "PBEsol": 0.0, "RPBE": 0.0}, "main_hops": [{"hop": 1, "between_forms": ["A", "A"], "atoms_that_move_A": [["N", 2.13]], "N_at_the_top": {"neighbours_A": {"Ru": [1.81, 1.82, 1.82]}, "next_atom_beyond_those_A": 2.66, "Voronoi_volume_A3": 9.3, "Bader_charge_e": -0.94}, "top_over_its_two_ends_eV": {"r²SCAN": [1.01, 1.01]}, "top_over_the_lowest_form_eV": {"r²SCAN": 1.01}}], "lowest_route_in_any_direction": {"hops_in_a_repeat": 2, "repeat_A": 4.26, "highest_hop": 1, "migration_barrier_eV": {"r²SCAN": 1.01, "PBEsol": 1.06, "RPBE": 0.88}}}], "at_the_boundary": [{"defect": "N on a site", "searched": {"PET-MAD": {"starts": 25, "forms": 12}, "r²SCAN": {"forms": 2}}, "forms": [{"form": "A", "N": {"height_A": 0.83, "neighbours_A": {"Ru": [1.94, 1.95, 1.99, 2.04]}, "next_atom_beyond_those_A": 3.08, "Voronoi_volume_A3": 12.4, "from_the_nearest_Ru_site_A": 1.21, "Bader_charge_e": -0.96}, "over_the_lowest_form_eV": {"r²SCAN": 0.0}}], "lowest_form_over_the_lowest_state_of_N_here_eV": {"r²SCAN": 0.83, "PBEsol": 1.0, "RPBE": 0.77}}, {"defect": "N as an interstitial", "searched": {"PET-MAD": {"starts": 83, "forms": 36, "paths": 702}, "r²SCAN": {"forms": 7, "paths": 7, "further_tops_looked_at": 33}}, "forms": [{"form": "A", "N": {"height_A": 0.31, "neighbours_A": {"Ru": [1.98, 1.99, 2.01, 2.03, 2.09]}, "next_atom_beyond_those_A": 2.73, "Voronoi_volume_A3": 9.7, "Bader_charge_e": -1.05}, "over_the_lowest_form_eV": {"r²SCAN": 0.0}}, {"form": "B", "N": {"height_A": 0.0, "neighbours_A": {"Ru": [1.99, 1.99, 2.08, 2.09, 2.09]}, "next_atom_beyond_those_A": 2.81, "Voronoi_volume_A3": 9.8, "Bader_charge_e": -1.04}, "over_the_lowest_form_eV": {"r²SCAN": 0.17}}, {"form": "C", "N": {"height_A": 0.85, "neighbours_A": {"Ru": [1.93, 1.93, 1.98, 2.01, 2.35]}, "next_atom_beyond_those_A": 2.76, "Voronoi_volume_A3": 9.9, "Bader_charge_e": -1.02}, "over_the_lowest_form_eV": {"r²SCAN": 0.23}}, {"form": "D", "N": {"height_A": 0.45, "neighbours_A": {"Ru": [1.96, 2.01, 2.04, 2.08, 2.29, 2.55]}, "next_atom_beyond_those_A": 2.84, "Voronoi_volume_A3": 10.1, "Bader_charge_e": -1.01}, "over_the_lowest_form_eV": {"r²SCAN": 0.38}}, {"form": "E", "N": {"height_A": 0.0, "neighbours_A": {"Ru": [1.89, 1.89, 1.94, 1.94]}, "next_atom_beyond_those_A": 2.98, "Voronoi_volume_A3": 10.3, "Bader_charge_e": -0.98}, "over_the_lowest_form_eV": {"r²SCAN": 0.42}}, {"form": "F", "N": {"height_A": 0.24, "neighbours_A": {"Ru": [1.9, 1.91, 2.0, 2.02]}, "next_atom_beyond_those_A": 2.7, "Voronoi_volume_A3": 10.7, "Bader_charge_e": -0.98}, "over_the_lowest_form_eV": {"r²SCAN": 0.62}}], "lowest_form_over_the_lowest_state_of_N_here_eV": {"r²SCAN": 0.0, "PBEsol": 0.0, "RPBE": 0.0}, "main_hops": [{"hop": 1, "between_forms": ["A", "B"], "atoms_that_move_A": [["N", 1.14]], "N_at_the_top": {"height_A": 0.28, "neighbours_A": {"Ru": [1.94, 1.98, 1.99]}, "next_atom_beyond_those_A": 2.25, "Voronoi_volume_A3": 9.8, "Bader_charge_e": -1.03}, "top_over_its_two_ends_eV": {"r²SCAN": [0.37, 0.2]}, "top_over_the_lowest_form_eV": {"r²SCAN": 0.37}}, {"hop": 2, "between_forms": ["C", "C"], "atoms_that_move_A": [["N", 1.88]], "N_at_the_top": {"height_A": 0.39, "neighbours_A": {"Ru": [1.88, 1.92, 1.99, 2.03]}, "next_atom_beyond_those_A": 2.52, "Voronoi_volume_A3": 10.1, "Bader_charge_e": -1.02}, "top_over_its_two_ends_eV": {"r²SCAN": [0.19, 0.19]}, "top_over_the_lowest_form_eV": {"r²SCAN": 0.41}}, {"hop": 3, "between_forms": ["D", "C"], "atoms_that_move_A": [["N", 1.16]], "N_at_the_top": {"height_A": 0.78, "neighbours_A": {"Ru": [1.89, 1.93, 1.95]}, "next_atom_beyond_those_A": 2.44, "Voronoi_volume_A3": 10.4, "Bader_charge_e": -0.97}, "top_over_its_two_ends_eV": {"r²SCAN": [0.24, 0.39]}, "top_over_the_lowest_form_eV": {"r²SCAN": 0.62}}, {"hop": 4, "between_forms": ["F", "D"], "atoms_that_move_A": [["N", 1.33]], "N_at_the_top": {"height_A": 0.19, "neighbours_A": {"Ru": [1.94, 2.04, 2.05, 2.05, 2.3, 2.5, 2.53]}, "next_atom_beyond_those_A": 2.88, "Voronoi_volume_A3": 9.6, "Bader_charge_e": -1.03}, "top_over_its_two_ends_eV": {"r²SCAN": [0.07, 0.31]}, "top_over_the_lowest_form_eV": {"r²SCAN": 0.68}}, {"hop": 5, "between_forms": ["E", "F"], "atoms_that_move_A": [["N", 1.79]], "N_at_the_top": {"height_A": 0.11, "neighbours_A": {"Ru": [1.99, 1.99, 2.07, 2.23, 2.24, 2.38, 2.44]}, "next_atom_beyond_those_A": 2.78, "Voronoi_volume_A3": 9.3, "Bader_charge_e": -1.05}, "top_over_its_two_ends_eV": {"r²SCAN": [0.39, 0.19]}, "top_over_the_lowest_form_eV": {"r²SCAN": 0.81}}, {"hop": 6, "between_forms": ["F", "A"], "atoms_that_move_A": [["N", 1.91]], "N_at_the_top": {"height_A": 0.13, "neighbours_A": {"Ru": [1.82, 1.86, 1.86]}, "next_atom_beyond_those_A": 2.59, "Voronoi_volume_A3": 11.1, "Bader_charge_e": -0.95}, "top_over_its_two_ends_eV": {"r²SCAN": [0.23, 0.85]}, "top_over_the_lowest_form_eV": {"r²SCAN": 0.85}}, {"hop": 7, "between_forms": ["E", "B"], "atoms_that_move_A": [["N", 2.07]], "N_at_the_top": {"height_A": 0.31, "neighbours_A": {"Ru": [1.83, 1.85, 1.9]}, "next_atom_beyond_those_A": 2.36, "Voronoi_volume_A3": 11.0, "Bader_charge_e": -0.99}, "top_over_its_two_ends_eV": {"r²SCAN": [0.52, 0.76]}, "top_over_the_lowest_form_eV": {"r²SCAN": 0.94}}], "lowest_route_along_[1-100]": {"hops_in_a_repeat": 7, "repeat_A": {"[1-100]": 4.68, "[11-2-2]": 0.0}, "highest_hop": 5, "migration_barrier_eV": {"r²SCAN": 0.81, "PBEsol": 0.75, "RPBE": 0.75}}, "lowest_route_along_[11-2-2]": {"hops_in_a_repeat": 4, "repeat_A": {"[1-100]": 2.34, "[11-2-2]": 5.88}, "highest_hop": 7, "migration_barrier_eV": {"r²SCAN": 0.94, "PBEsol": 1.07, "RPBE": 0.83}}}], "result": {"in the perfect crystal": {"carried_in_r²SCAN_by": "N as an interstitial", "activation_energy_eV": {"r²SCAN": 1.01, "PBEsol": 1.06, "RPBE": 0.88}}, "along [1-100]": {"carried_in_r²SCAN_by": "N as an interstitial", "activation_energy_eV": {"r²SCAN": 0.81, "PBEsol": 0.75, "RPBE": 0.75}}, "along [11-2-2]": {"carried_in_r²SCAN_by": "N as an interstitial", "activation_energy_eV": {"r²SCAN": 0.94, "PBEsol": 1.07, "RPBE": 0.83}}, "segregation_energy_eV_negative_if_bound": {"r²SCAN": -1.54, "PBEsol": -1.59, "RPBE": -1.42}, "easiest_top_over_the_lowest_state_in_the_perfect_crystal_eV": {"r²SCAN": -0.73, "PBEsol": -0.84, "RPBE": -0.67}, "easiest_direction_less_the_perfect_crystal_eV": {"r²SCAN": -0.2, "PBEsol": -0.32, "RPBE": -0.13}, "agreement": "The methods agree on the sign. In r²SCAN, PBEsol and RPBE the activation energy is lower along the boundary. They span 0.19 eV, or 59% of the largest.", "with_the_segregation_energy_counted": {"about": "That difference plus the segregation energy is the change in the activation energy of the flux of N, while it's dilute and in equilibrium with the perfect crystal. A strongly bound one soon fills its sites, and then gains less.", "easiest_direction_less_the_perfect_crystal_eV": {"r²SCAN": -1.74, "PBEsol": -1.9, "RPBE": -1.55}, "agreement": "The methods agree on the sign. In r²SCAN, PBEsol and RPBE that flux has a lower activation energy along the boundary. They span 0.35 eV, or 18% of the largest."}, "log10_rates": {"about": "The common logarithm of (kT/h) exp(−E/kT), per second, with that activation energy as E. The prefactor is assumed, and entropies and correlation are left out, so it may be off by a few powers of ten.", "at_100_C": {"easiest direction": {"r²SCAN": 2.0, "PBEsol": 2.8, "RPBE": 2.8, "spread": 0.8}, "perfect crystal": {"r²SCAN": -0.8, "PBEsol": -1.4, "RPBE": 1.0, "spread": 2.4}}, "at_400_C": {"easiest direction": {"r²SCAN": 7.1, "PBEsol": 7.5, "RPBE": 7.5, "spread": 0.4}, "perfect crystal": {"r²SCAN": 5.6, "PBEsol": 5.2, "RPBE": 6.6, "spread": 1.4}}}}, "structures": {"of": "N as an interstitial, at the boundary, relaxed in r²SCAN", "cell_A": [[7.0255, -5.8839, 0.0], [7.0255, 5.8839, 0.0], [0.0, 0.0, 26.038]], "boundary_at_z_A": 13.02, "symbols": "Ru Ru Ru Ru Ru Ru Ru Ru Ru Ru Ru Ru Ru Ru Ru Ru Ru Ru Ru Ru Ru Ru Ru Ru Ru Ru Ru Ru Ru Ru Ru Ru Ru Ru Ru Ru Ru Ru Ru Ru Ru Ru Ru Ru Ru Ru Ru Ru Ru Ru Ru Ru Ru Ru Ru Ru Ru Ru Ru Ru Ru Ru Ru Ru Ru Ru Ru Ru Ru Ru Ru Ru Ru Ru Ru Ru Ru Ru Ru Ru Ru Ru Ru Ru Ru Ru Ru Ru Ru Ru Ru Ru Ru Ru Ru Ru Ru Ru Ru Ru Ru Ru Ru Ru Ru Ru Ru Ru Ru Ru Ru Ru Ru Ru Ru Ru Ru Ru Ru Ru Ru Ru Ru Ru Ru Ru Ru Ru Ru Ru Ru Ru Ru Ru Ru Ru Ru Ru Ru Ru Ru Ru Ru Ru Ru Ru Ru Ru Ru Ru Ru Ru Ru Ru Ru Ru N", "lowest_form_A": [[2.34, 2.72, 0.0], [1.21, 0.24, 0.58], [-0.11, 3.74, 1.21], [3.74, 1.25, 1.69], [0.95, 1.25, 24.35], [0.11, 3.74, 24.83], [3.48, 0.24, 25.46], [7.02, 2.72, 0.0], [5.89, 0.24, 0.58], [4.57, 3.74, 1.21], [8.42, 1.25, 1.69], [5.63, 1.25, 24.35], [4.79, 3.74, 24.83], [8.16, 0.24, 25.46], [11.71, 2.72, 0.0], [10.58, 0.24, 0.58], [9.26, 3.74, 1.21], [13.1, 1.25, 1.69], [10.31, 1.25, 24.35], [9.48, 3.74, 24.83], [12.84, 0.24, 25.46], [2.17, 4.59, 2.03], [1.37, 2.12, 2.55], [-0.18, 5.55, 3.07], [-0.97, 3.09, 3.59], [-0.17, 0.6, 4.07], [1.38, 4.0, 4.53], [2.15, 1.53, 5.02], [-0.97, 4.94, 5.52], [-0.18, 2.47, 6.0], [3.71, -0.02, 6.5], [2.16, 3.4, 6.97], [1.37, 0.91, 7.47], [-0.2, 4.32, 7.97], [3.71, 1.85, 8.45], [2.16, 5.26, 8.92], [1.35, 2.77, 9.38], [2.14, 0.3, 9.91], [-0.98, 3.72, 10.45], [-0.2, 1.24, 10.94], [1.33, 4.65, 11.32], [2.08, 2.18, 11.76], [-1.08, 5.52, 12.35], [0.01, 3.11, 13.02], [1.14, 5.64, 13.62], [2.47, 2.14, 14.28], [-1.37, 4.65, 14.71], [0.19, 1.32, 15.12], [0.99, 3.78, 15.59], [2.53, 0.34, 16.15], [3.31, 2.82, 16.64], [2.52, 5.29, 17.11], [0.97, 1.89, 17.59], [0.19, 4.36, 18.07], [3.31, 0.94, 18.57], [2.53, 3.42, 19.06], [0.97, 0.01, 19.54], [0.18, 2.49, 20.03], [0.96, 4.97, 20.52], [2.53, 1.55, 21.02], [-1.38, 4.02, 21.51], [0.17, 0.62, 21.96], [0.97, 3.1, 22.45], [0.18, 5.56, 22.96], [3.31, 2.13, 23.48], [2.51, 4.6, 24.02], [6.86, 4.59, 2.03], [6.06, 2.12, 2.55], [4.5, 5.55, 3.07], [3.71, 3.09, 3.59], [4.51, 0.6, 4.07], [6.06, 4.0, 4.53], [6.84, 1.53, 5.02], [3.72, 4.94, 5.52], [4.5, 2.47, 6.0], [8.39, -0.02, 6.5], [6.84, 3.39, 6.99], [6.05, 0.92, 7.47], [4.49, 4.32, 7.97], [8.4, 1.85, 8.46], [6.85, 5.26, 8.93], [6.05, 2.77, 9.41], [6.83, 0.31, 9.91], [3.69, 3.76, 10.42], [4.53, 1.24, 10.9], [6.03, 4.6, 11.35], [6.93, 2.1, 11.81], [3.58, 5.56, 12.38], [4.74, 3.12, 13.1], [5.84, 5.72, 13.6], [7.15, 2.18, 14.23], [3.32, 4.67, 14.72], [4.88, 1.31, 15.15], [5.68, 3.78, 15.58], [7.22, 0.35, 16.11], [8.01, 2.81, 16.62], [7.21, 5.29, 17.11], [5.65, 1.89, 17.58], [4.88, 4.36, 18.07], [7.99, 0.94, 18.56], [7.21, 3.42, 19.05], [5.66, 0.01, 19.54], [4.86, 2.49, 20.03], [5.64, 4.97, 20.52], [7.21, 1.55, 21.02], [3.31, 4.02, 21.51], [4.86, 0.62, 21.96], [5.65, 3.1, 22.45], [4.86, 5.56, 22.96], [8.0, 2.13, 23.48], [7.2, 4.6, 24.02], [11.54, 4.59, 2.03], [10.74, 2.12, 2.56], [9.19, 5.55, 3.08], [8.4, 3.09, 3.59], [9.2, 0.6, 4.07], [10.74, 4.0, 4.53], [11.52, 1.53, 5.03], [8.4, 4.94, 5.52], [9.19, 2.46, 6.01], [13.08, -0.02, 6.5], [11.52, 3.38, 6.99], [10.74, 0.91, 7.47], [9.17, 4.32, 7.98], [13.07, 1.84, 8.45], [11.52, 5.26, 8.93], [10.73, 2.76, 9.42], [11.52, 0.3, 9.91], [8.4, 3.74, 10.46], [9.2, 1.26, 10.99], [10.74, 4.6, 11.32], [11.58, 2.09, 11.81], [8.23, 5.56, 12.38], [9.42, 3.13, 13.07], [10.49, 5.6, 13.67], [11.83, 2.18, 14.24], [8.02, 4.67, 14.7], [9.54, 1.3, 15.08], [10.35, 3.74, 15.62], [11.9, 0.36, 16.1], [12.69, 2.82, 16.64], [11.89, 5.28, 17.12], [10.34, 1.88, 17.58], [9.56, 4.36, 18.08], [12.67, 0.94, 18.56], [11.89, 3.41, 19.06], [10.34, 0.01, 19.54], [9.55, 2.49, 20.03], [10.33, 4.97, 20.52], [11.9, 1.55, 21.02], [7.99, 4.02, 21.51], [9.54, 0.62, 21.97], [10.34, 3.1, 22.45], [9.55, 5.56, 22.96], [12.68, 2.13, 23.48], [11.88, 4.6, 24.01], [3.68, 1.48, 12.71]], "top_of_the_easiest_route_A": [[2.34, 2.72, 0.0], [1.21, 0.24, 0.58], [-0.11, 3.74, 1.21], [3.74, 1.25, 1.69], [0.95, 1.25, 24.35], [0.11, 3.74, 24.83], [3.48, 0.24, 25.46], [7.02, 2.72, 0.0], [5.89, 0.24, 0.58], [4.57, 3.74, 1.21], [8.42, 1.25, 1.69], [5.63, 1.25, 24.35], [4.79, 3.74, 24.83], [8.16, 0.24, 25.46], [11.71, 2.72, 0.0], [10.58, 0.24, 0.58], [9.26, 3.74, 1.21], [13.1, 1.25, 1.69], [10.31, 1.25, 24.35], [9.48, 3.74, 24.83], [12.84, 0.24, 25.46], [2.17, 4.59, 2.03], [1.38, 2.12, 2.55], [-0.17, 5.55, 3.08], [-0.96, 3.09, 3.59], [-0.16, 0.6, 4.07], [1.39, 4.0, 4.53], [2.17, 1.53, 5.02], [-0.95, 4.95, 5.52], [-0.16, 2.47, 6.01], [3.73, -0.02, 6.5], [2.17, 3.39, 6.98], [1.39, 0.91, 7.47], [-0.18, 4.33, 7.97], [3.73, 1.85, 8.45], [2.18, 5.25, 8.92], [1.38, 2.77, 9.4], [2.17, 0.3, 9.91], [-0.96, 3.75, 10.47], [-0.16, 1.26, 10.96], [1.41, 4.58, 11.3], [2.24, 2.06, 11.76], [-1.16, 5.63, 12.39], [0.0, 3.12, 13.05], [0.94, 5.6, 13.78], [2.46, 2.17, 14.21], [-1.39, 4.67, 14.71], [0.16, 1.29, 15.1], [0.93, 3.76, 15.67], [2.51, 0.35, 16.11], [3.3, 2.81, 16.64], [2.51, 5.29, 17.11], [0.95, 1.87, 17.59], [0.17, 4.35, 18.08], [3.29, 0.94, 18.56], [2.51, 3.42, 19.05], [0.95, 0.01, 19.54], [0.16, 2.48, 20.03], [0.95, 4.96, 20.52], [2.52, 1.55, 21.02], [-1.39, 4.02, 21.51], [0.16, 0.61, 21.96], [0.96, 3.1, 22.45], [0.17, 5.56, 22.96], [3.31, 2.13, 23.48], [2.51, 4.59, 24.01], [6.86, 4.59, 2.03], [6.06, 2.12, 2.55], [4.51, 5.55, 3.08], [3.72, 3.09, 3.59], [4.52, 0.6, 4.07], [6.07, 4.0, 4.53], [6.85, 1.53, 5.03], [3.74, 4.95, 5.52], [4.52, 2.47, 6.0], [8.41, -0.02, 6.5], [6.86, 3.39, 6.99], [6.08, 0.91, 7.48], [4.51, 4.33, 7.96], [8.42, 1.85, 8.47], [6.87, 5.26, 8.93], [6.07, 2.78, 9.41], [6.86, 0.32, 9.92], [3.74, 3.72, 10.42], [4.53, 1.27, 10.94], [6.05, 4.63, 11.32], [6.93, 2.12, 11.78], [3.69, 5.56, 12.29], [4.81, 3.09, 13.07], [5.82, 5.64, 13.63], [7.11, 2.21, 14.23], [3.27, 4.62, 14.69], [4.83, 1.31, 15.09], [5.63, 3.78, 15.59], [7.17, 0.36, 16.15], [7.98, 2.81, 16.63], [7.18, 5.29, 17.11], [5.62, 1.89, 17.58], [4.85, 4.36, 18.07], [7.97, 0.94, 18.57], [7.19, 3.41, 19.05], [5.64, 0.01, 19.54], [4.84, 2.49, 20.03], [5.63, 4.96, 20.52], [7.2, 1.55, 21.02], [3.3, 4.02, 21.51], [4.84, 0.61, 21.97], [5.64, 3.1, 22.45], [4.86, 5.56, 22.96], [7.99, 2.13, 23.49], [7.19, 4.59, 24.01], [11.54, 4.59, 2.03], [10.74, 2.12, 2.55], [9.2, 5.55, 3.08], [8.41, 3.09, 3.59], [9.21, 0.6, 4.07], [10.76, 4.0, 4.53], [11.54, 1.53, 5.02], [8.42, 4.94, 5.52], [9.2, 2.47, 6.01], [13.1, -0.01, 6.5], [11.55, 3.39, 6.99], [10.76, 0.91, 7.47], [9.2, 4.32, 7.96], [13.1, 1.86, 8.46], [11.55, 5.26, 8.93], [10.75, 2.77, 9.42], [11.56, 0.31, 9.89], [8.42, 3.73, 10.44], [9.22, 1.27, 10.97], [10.75, 4.61, 11.33], [11.6, 2.12, 11.8], [8.23, 5.59, 12.41], [9.37, 3.13, 13.03], [10.48, 5.64, 13.62], [11.81, 2.17, 14.23], [7.98, 4.66, 14.72], [9.52, 1.31, 15.08], [10.31, 3.77, 15.59], [11.87, 0.36, 16.1], [12.66, 2.8, 16.63], [11.86, 5.29, 17.11], [10.31, 1.88, 17.57], [9.53, 4.35, 18.07], [12.65, 0.94, 18.55], [11.87, 3.41, 19.05], [10.32, 0.01, 19.54], [9.53, 2.49, 20.03], [10.31, 4.96, 20.52], [11.88, 1.55, 21.01], [7.98, 4.02, 21.51], [9.53, 0.62, 21.97], [10.33, 3.1, 22.45], [9.54, 5.56, 22.96], [12.67, 2.13, 23.48], [11.88, 4.59, 24.01], [2.04, 4.07, 13.13]]}, "run_times": ["search for forms and paths on the learned potential PET-MAD, 17 runs (96 to 157 atoms): 2 to 2,369 s each on 8 vCPUs (AMD EPYC, Intel Xeon).", "search for forms and paths on the learned potential PET-MAD (157 atoms): 3,757 s on 16 vCPUs (AMD EPYC).", "r²SCAN relaxations of forms, paths and saddles in the DFT code, 32 runs (156 to 157 atoms): 128 to 2,446 s each on 16 vCPUs (AMD EPYC, Intel Xeon).", "r²SCAN single point, with a search for lower electronic states, in the DFT code, 15 runs (156 to 157 atoms): 51 to 75 s each on one H100.", "PBEsol stresses of the perfect crystal, for its lattice, in the DFT code (2 atoms): 13 s on 16 vCPUs (AMD EPYC).", "PBEsol single point, with a search for lower electronic states, in the DFT code, 5 runs (156 to 157 atoms): 33 to 37 s each on one H100.", "RPBE stresses of the perfect crystal, for its lattice, in the DFT code (2 atoms): 13 s on 16 vCPUs (AMD EPYC).", "RPBE single point, with a search for lower electronic states, in the DFT code, 5 runs (156 to 157 atoms): 30 to 39 s each on one H100.", "r²SCAN relaxations of forms, paths and saddles in the DFT code, 5 runs (96 to 97 atoms): 153 to 1,008 s each on 8 vCPUs (AMD EPYC).", "r²SCAN single point, with a search for lower electronic states, in the DFT code, 4 runs (96 to 97 atoms): 584 to 807 s each on 8 vCPUs (AMD EPYC).", "PBEsol single point, with a search for lower electronic states, in the DFT code, 4 runs (96 to 97 atoms): 351 to 420 s each on 8 vCPUs (AMD EPYC).", "RPBE single point, with a search for lower electronic states, in the DFT code, 4 runs (96 to 97 atoms): 338 to 365 s each on 8 vCPUs (AMD EPYC)."]}